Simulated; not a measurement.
{"material": "amorphous Si₆₅La₂₉Al₆ oxide", "family": "silicate, aluminate and oxynitride glasses", "design": {"Al": 6, "Mg": 0, "Sr": 0, "La": 29, "Y": 0, "Sc": 0, "Ta": 0, "Ti": 0, "nitrogen": 0}, "nominal_atomic_percent": {"Si": 23.01, "La": 10.27, "Al": 2.12, "O": 64.6}, "method": "One small cell of this glass, which a learned potential quenched from the melt. r²SCAN in the DFT code relaxed the atoms without spin, in a cell whose volume the potential had set, and HSE06 was run on the result. A gap lies between a cell's highest filled and lowest empty levels at Γ, so tail and defect states count. The formation energy is from the elements' crystals and O₂ and N₂ molecules, with no correction. The quench is many orders of magnitude faster than any real melt's, and the glass has no hydrogen or pores, so a deposited film may be denser or lighter. This composition may crystallise or unmix when it is really melted.", "check_against_measurements": "None of these values has been checked against measurements.", "atoms_in_the_cell": {"Al": 2, "La": 8, "O": 51, "Si": 18}, "shows_crystalline_order": false, "formation_energy_ev_per_atom": -3.172, "r2scan_gap_ev": 4.232, "hse06_gap_ev": 5.419, "relaxation": {"converged": true, "steps": 8, "energy_change_ev": -0.144, "largest_force_left_ev_per_angstrom": 0.062}, "structure_from_the_learned_potential": {"cubic_cell_side_angstrom": 10.554, "positions_angstrom": {"Al": [[5.936, 6.438, 2.034], [2.225, 2.582, 2.013]], "La": [[7.082, 3.641, 3.57], [6.34, 0.264, 5.299], [1.766, 5.062, 6.856], [9.994, 10.523, 3.427], [2.807, 9.038, 5.356], [0.557, 0.024, 9.787], [7.535, 0.902, 0.466], [4.717, 3.832, 9.791]], "O": [[6.617, 0.155, 2.482], [3.618, 5.532, 8.679], [7.445, 7.508, 8.672], [4.137, 8.276, 9.075], [1.261, 0.484, 4.963], [4.682, 9.844, 3.962], [0.9, 6.063, 5.067], [3.222, 2.613, 3.417], [9.256, 4.211, 8.625], [9.902, 8.029, 5.862], [8.002, 9.247, 4.499], [2.427, 1.201, 0.921], [0.467, 5.726, 9.522], [3.752, 0.281, 9.434], [2.762, 3.95, 0.948], [8.723, 9.938, 9.386], [3.72, 4.549, 5.237], [10.417, 3.2, 0.149], [8.421, 2.667, 1.877], [6.893, 4.954, 7.875], [7.582, 5.834, 1.878], [6.998, 2.945, 9.504], [9.897, 6.997, 0.94], [8.031, 2.532, 7.111], [9.717, 0.262, 1.223], [7.792, 9.401, 6.965], [0.048, 2.578, 6.108], [2.052, 6.569, 0.806], [0.542, 2.453, 2.548], [0.872, 8.403, 9.879], [2.956, 5.567, 2.977], [5.858, 8.114, 2.215], [9.383, 6.917, 3.531], [7.573, 6.929, 6.087], [5.289, 2.439, 5.017], [5.292, 6.886, 7.245], [8.616, 4.069, 5.071], [8.472, 1.501, 4.772], [2.665, 2.439, 6.075], [4.578, 9.994, 6.983], [5.511, 5.474, 3.499], [3.939, 7.224, 4.749], [5.003, 1.893, 0.548], [2.625, 7.335, 7.124], [4.357, 9.96, 1.29], [9.913, 4.746, 2.231], [4.673, 5.715, 0.939], [1.313, 3.507, 8.524], [1.21, 0.615, 7.598], [6.206, 9.895, 9.072], [0.904, 8.529, 3.871]], "Si": [[5.398, 9.615, 2.511], [8.329, 8.349, 5.775], [0.07, 7.307, 4.528], [7.604, 9.147, 8.582], [9.162, 6.175, 2.116], [9.007, 2.683, 5.772], [6.834, 6.54, 7.478], [3.08, 5.496, 1.388], [1.286, 1.469, 6.252], [4.033, 5.782, 4.162], [3.886, 7.017, 8.069], [7.801, 3.635, 8.302], [9.941, 3.22, 1.72], [0.691, 6.981, 0.004], [0.134, 4.128, 9.388], [4.622, 9.752, 8.573], [3.733, 2.902, 4.896], [3.909, 0.708, 0.469]]}}, "structure_relaxed_by_dft": {"cubic_cell_side_angstrom": 10.554, "positions_angstrom": {"Al": [[5.965, 6.488, 2.071], [2.228, 2.627, 1.965]], "La": [[7.035, 3.562, 3.608], [6.319, 0.221, 5.382], [1.807, 5.011, 6.805], [9.944, 10.468, 3.416], [2.762, 8.999, 5.355], [0.575, 0.019, 9.772], [7.583, 0.893, 0.475], [4.845, 3.915, 9.858]], "O": [[6.625, 0.196, 2.516], [3.647, 5.492, 8.673], [7.431, 7.484, 8.707], [4.138, 8.234, 9.092], [1.199, 0.46, 4.924], [4.681, 9.854, 4.015], [0.867, 6.029, 5.062], [3.25, 2.604, 3.359], [9.293, 4.307, 8.537], [9.909, 8.037, 5.825], [7.924, 9.186, 4.511], [2.42, 1.247, 0.862], [0.471, 5.711, 9.664], [3.751, 0.229, 9.45], [2.763, 4.01, 0.918], [8.722, 9.904, 9.419], [3.753, 4.516, 5.217], [10.295, 3.153, 0.075], [8.421, 2.688, 1.919], [6.861, 4.946, 7.902], [7.595, 5.885, 1.806], [7.084, 2.99, 9.544], [9.935, 7.143, 1.007], [8.037, 2.542, 7.134], [9.713, 0.275, 1.212], [7.813, 9.358, 6.994], [0.022, 2.57, 6.082], [2.088, 6.657, 0.855], [0.549, 2.503, 2.481], [0.92, 8.396, 9.842], [2.98, 5.557, 2.993], [5.864, 8.167, 2.23], [9.338, 6.874, 3.545], [7.593, 6.894, 6.128], [5.272, 2.389, 5.01], [5.284, 6.891, 7.249], [8.567, 4.05, 5.068], [8.427, 1.483, 4.796], [2.644, 2.396, 6.009], [4.55, 9.963, 7.004], [5.548, 5.487, 3.509], [3.957, 7.201, 4.766], [5.008, 1.915, 0.483], [2.614, 7.295, 7.139], [4.343, 10.038, 1.359], [9.956, 4.797, 2.096], [4.698, 5.751, 0.967], [1.29, 3.534, 8.514], [1.196, 0.622, 7.566], [6.212, 9.873, 9.072], [0.889, 8.473, 3.821]], "Si": [[5.395, 9.666, 2.558], [8.325, 8.314, 5.786], [0.054, 7.27, 4.509], [7.612, 9.117, 8.609], [9.169, 6.207, 2.083], [8.983, 2.666, 5.771], [6.819, 6.534, 7.499], [3.09, 5.539, 1.402], [1.249, 1.446, 6.202], [4.066, 5.769, 4.172], [3.876, 6.986, 8.079], [7.844, 3.669, 8.303], [9.924, 3.242, 1.673], [0.713, 7.023, 0.05], [0.126, 4.148, 9.388], [4.623, 9.704, 8.588], [3.728, 2.87, 4.853], [3.905, 0.733, 0.454]]}}, "run_times": ["a learned potential's quench at 7 K/ps in LAMMPS, 4 melts to a run, 4 runs (401 atoms): 2,984 to 4,747 s each on 4 vCPUs (AMD EPYC).", "a learned potential's quench of 6 small cells in LAMMPS (79 atoms): 210 s on 4 vCPUs (AMD EPYC).", "r²SCAN relaxation, 6 runs (79 to 82 atoms): 27 to 75 s each on 16 vCPUs (AMD EPYC, Intel Xeon).", "r²SCAN single point, 6 runs (79 to 82 atoms): 8 to 18 s each on 16 vCPUs (AMD EPYC, Intel Xeon).", "HSE06 single point, 6 runs (79 to 82 atoms): 19 to 38 s each on 16 vCPUs (AMD EPYC, Intel Xeon)."]}